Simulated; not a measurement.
{"property": "nucleation of a metal on a surface: a small cluster, flat against heaped", "metal": "Sn", "atoms": 5, "substrate": "graphene", "series": ["Sn clusters on graphene, by the number of atoms", "Clusters of 5 atoms on graphene, by the metal", "Clusters of 5 Sn atoms, by the substrate"], "slab": "It's one free-standing layer. Its cell has 50 atoms.", "method": "Plane-wave PAW DFT, with a dipole correction, a 4×4 k-mesh and 0.05 eV of Gaussian smearing, from which the energies are extrapolated to none. r²SCAN+rVV10 (cutoff 450 eV) chose the structures. PBEsol (420 eV) and rev-vdW-DF2 (420 eV) relaxed those again wherever they give a value, with no wider search. Each of these has its own lattice constant. In the DFT code each final energy had a search for lower electronic states with collinear spins, which doesn't try every magnetic order. There is no spin–orbit, zero-point or thermal term, and no vibrations were calculated. The free atom is in each method's lowest state, which needn't be the real atom's.", "search": "The learned potentials PET-MAD-S v1.6.0 and PET-OMat-S v1.0.0 (with D3) and a third one relaxed 470 random, grown and altered starts, and any that split or came within 4.3 Å of its periodic image was dropped. r²SCAN+rVV10 at 450 eV on a 2×2 k-mesh shifted off Γ began to relax 18 of their low structures, and went on with 8, of which 4 had the full settings. A potential also chose some of the relaxations' steps, but every structure here ends on DFT's own forces (at most 0.06 eV/Å, or 0.08 in the other relaxed methods).", "definitions": "A cluster is heaped if an atom sits on top of others, or stands over 1.2 Å above one and clearly further from the slab, so an upright one counts. Any other is called flat, and can be tilted, puckered or even three-dimensional. Either may be a saddle. One under which a bond of the slab has parted counts apart, as reacted. Reactions, alloying and defects weren't searched for. But for their difference, the energies are of the lower of flat and heaped, and a positive binding is a gain.", "known_errors": "This method missed our own marks against measurements. In r²SCAN+rVV10, dimers' binding on metals had a median error of 47% (0.09 eV; always guessing the measured median gives 34%), too strong in 6 of 14, with the right sign in 10 of 11 changes over 0.1 eV. Lone atoms' binding, nearly all on metals, had a median error of 26% (0.53 eV; always guessing the measured median gives 15%), too strong in 21 of 26, with the right sign in 48 of 62 changes over 0.1 eV. Whether the flat cluster of six is the lower gave the observed wetting in 50 of 59 pairs, and wrongly said 'wets' in 9 and 'does not wet' in 0, while guessing that metals alone are wetted gets 50. No nitride, silica or passivated face was among these. A search of twice the effort from another seed, on 25 random pairs of this sort, ended over 0.1 eV lower for 8 of 129 structures and as much higher for 1 (by at most 1.2 eV, or 11% of that one's binding against free atoms). It found 6 forms that the first hadn't, and missed 3. With a denser mesh (and a metal one layer thicker) or a wider sheet, the binding per atom of 12 clusters of four against free atoms moved by at most 0.09 eV (2%). Heaped less flat moved by at most 0.11 eV (10% of its mean size), but for one case whose new search missed the lowest heap, by 2.0 eV.", "doubts": ["Some of these results are doubtful; see the notes after them."], "energies_eV": {"heaped less flat, for the whole cluster (positive if flat is lower)": {"r²SCAN+rVV10": -0.8, "PBEsol": -1.08, "rev-vdW-DF2": -0.86}, "binding per atom, against lone adatoms": {"r²SCAN+rVV10": 2.13, "PBEsol": 2.29, "rev-vdW-DF2": 2.09}, "binding of the last atom, against a lone adatom": {"r²SCAN+rVV10": 2.67, "PBEsol": 3.02, "rev-vdW-DF2": 2.56}, "binding per atom, against free atoms": {"r²SCAN+rVV10": 2.59, "PBEsol": 2.74, "rev-vdW-DF2": 2.58}, "binding against two clusters, of 3 and 2 atoms": {"r²SCAN+rVV10": 3.89, "PBEsol": 4.43, "rev-vdW-DF2": 3.78}}, "agreement_on_the_sign": {"heaped less flat, for the whole cluster (positive if flat is lower)": "all 3 methods agree", "binding per atom, against lone adatoms": "all 3 methods agree"}, "structures_in_r²SCAN+rVV10": {"surface_cell_ang": [[12.27, 0.0], [6.14, 10.63]], "flat": {"shape": "planar", "raised_atoms": 0, "distances_between_neighbours_ang": [2.83, 2.83, 2.85, 2.87, 2.89, 2.97, 2.98], "each_atom's_nearest_in_the_slab_ang": ["C 3.72", "C 3.89", "C 3.45", "C 4.08", "C 3.57"], "heights_over_the_clean_slab's_highest_atom_but_H_ang": [3.67, 3.86, 3.4, 4.04, 3.52], "largest_move_of_a_slab_atom_but_H_ang": 0.05, "bader_charge_e": 0.09, "atoms'_Hirshfeld_moments_muB": [0.0, 0.7, 0.3, 0.3, 0.6], "moment_of_the_cell_muB": 2.0, "work_function_eV": 4.4, "binding_within_the_cluster_lifted_off_and_frozen_eV": 11.39, "binding_of_that_frozen_cluster_to_the_slab_eV": 0.76, "distance_to_its_periodic_image_ang": 6.7, "atoms_from_its_middle_ang": ["Sn -0.98 -0.50 -0.03", "Sn -2.14 2.07 0.16", "Sn 0.69 1.95 -0.30", "Sn 1.97 -0.57 0.34", "Sn 0.46 -2.94 -0.18"], "nearest_slab_atoms_ang": ["C 0.43 1.76 -3.73", "C 0.43 -2.49 -3.72", "C 0.43 3.18 -3.72", "C 1.66 1.05 -3.72", "C -0.80 -0.37 -3.74", "C 1.66 -3.20 -3.70", "C -0.80 -3.20 -3.71", "C -0.80 1.05 -3.74", "C -2.02 -1.07 -3.72", "C -2.02 1.76 -3.72"]}, "heaped": {"shape": "three-dimensional", "raised_atoms": 2, "distances_between_neighbours_ang": [2.81, 2.81, 2.81, 2.81, 2.81, 2.81, 3.59, 3.73, 3.73, 3.76], "each_atom's_nearest_in_the_slab_ang": ["C 3.57", "C 4.85", "C 6.67", "C 4.17", "C 3.59"], "heights_over_the_clean_slab's_highest_atom_but_H_ang": [3.42, 4.82, 6.58, 4.1, 3.42], "largest_move_of_a_slab_atom_but_H_ang": 0.04, "bader_charge_e": 0.05, "atoms'_Hirshfeld_moments_muB": [0.0, 0.0, 0.0, 0.0, 0.0], "moment_of_the_cell_muB": 0.0, "work_function_eV": 4.51, "binding_within_the_cluster_lifted_off_and_frozen_eV": 12.39, "binding_of_that_frozen_cluster_to_the_slab_eV": 0.57, "distance_to_its_periodic_image_ang": 8.5, "atoms_from_its_middle_ang": ["Sn 1.87 -0.28 -1.05", "Sn -0.06 -1.76 0.35", "Sn 0.01 0.43 2.11", "Sn 0.06 1.76 -0.37", "Sn -1.89 -0.15 -1.05"], "nearest_slab_atoms_ang": ["C 1.22 -0.87 -4.50", "C -1.23 0.54 -4.51", "C -1.23 -0.87 -4.50", "C 1.22 0.54 -4.51", "C 2.45 -1.58 -4.49", "C -2.46 1.25 -4.49", "C -2.46 -1.58 -4.49", "C 2.45 1.25 -4.49", "C 3.68 -0.87 -4.48", "C -3.69 0.54 -4.48", "C -3.69 -0.87 -4.48", "C 3.68 0.54 -4.48"]}}, "lone_adatom": {"binding_against_the_free_atom_eV": {"r²SCAN+rVV10": 0.46, "PBEsol": 0.45, "rev-vdW-DF2": 0.49}, "in_r²SCAN+rVV10": {"each_atom's_nearest_in_the_slab_ang": ["C 2.77, C 3.12, C 3.15, C 3.15"], "heights_over_the_clean_slab's_highest_atom_but_H_ang": [2.84], "largest_move_of_a_slab_atom_but_H_ang": 0.07, "bader_charge_e": 0.12, "atoms'_Hirshfeld_moments_muB": [1.6], "moment_of_the_cell_muB": 2.0, "work_function_eV": 4.05}}, "free_atom's_unpaired_electrons": {"r²SCAN+rVV10": 2.0, "PBEsol": 2.0, "rev-vdW-DF2": 2.0}, "clean_slab_in_r²SCAN+rVV10": {"work_function_eV": 4.27}, "other_runs": "Those of the lone adatom, the clean slab and the other references are in this pair's record of two atoms, and each smaller cluster's in its own.", "notes_on_the_results": {"doubts": ["The program questioned the state or energy of the free atom in PBEsol (fractionally_occupied_shell) and the free atom in rev-vdW-DF2 (fractionally_occupied_shell)."]}, "run_times": ["relaxations with a learned potential, and not DFT, 5 runs (55 atoms): 1 to 23 s each on one shared H100.", "search for a cluster's structures on the learned potential PET-MAD-S v1.6.0 (55 atoms): 342 s on 8 vCPUs (AMD EPYC).", "search for a cluster's structures on the learned potential PET-OMat-S v1.0.0 (55 atoms): 292 s on 8 vCPUs (AMD EPYC).", "r²SCAN+rVV10 points of a first look at a cluster, in the DFT code, 7 runs (55 atoms): 45 to 259 s each on 8 vCPUs (AMD EPYC, Intel Xeon).", "r²SCAN+rVV10 points of a first look at a cluster (first steps chosen on PET-MAD-S v1.6.0, corrected to them), in the DFT code, 6 runs (55 atoms): 60 to 150 s each on 8 vCPUs (AMD EPYC, Intel Xeon).", "r²SCAN+rVV10 points of a first look at a cluster (first steps chosen on PET-OMat-S v1.0.0, corrected to them), in the DFT code, 5 runs (55 atoms): 51 to 179 s each on 8 vCPUs (AMD EPYC, Intel Xeon).", "r²SCAN+rVV10 points that relax a cluster (first steps chosen on PET-OMat-S v1.0.0, corrected to them), in the DFT code, 5 runs (55 atoms): 32 to 141 s each on 8 vCPUs (AMD EPYC, Intel Xeon).", "r²SCAN+rVV10 points that relax a cluster, in the DFT code, 2 runs (55 atoms): 18 to 58 s each on 8 vCPUs (AMD EPYC, AMD EPYC 9755).", "r²SCAN+rVV10 points that relax a cluster (first steps chosen on PET-MAD-S v1.6.0, corrected to them), in the DFT code (55 atoms): 130 s on 8 vCPUs (AMD EPYC).", "r²SCAN+rVV10 points that relax a cluster, with the search for lower states, in the DFT code, 2 runs (55 atoms): 124 to 588 s each on 16 vCPUs (AMD EPYC, Intel Xeon).", "r²SCAN+rVV10 points that relax a cluster, with the search for lower states (first steps chosen on PET-OMat-S v1.0.0, corrected to them), in the DFT code, 2 runs (55 atoms): 200 to 393 s each on 16 vCPUs (Intel Xeon 6975P-C).", "PBEsol points that relax a cluster, with the search for lower states, in the DFT code, 2 runs (55 atoms): 80 to 300 s each on 16 vCPUs (AMD EPYC, AMD EPYC 9755).", "rev-vdW-DF2 points that relax a cluster, with the search for lower states, in the DFT code, 2 runs (55 atoms): 112 to 165 s each on 16 vCPUs (AMD EPYC, Intel Xeon).", "r²SCAN+rVV10 single points of a cluster lifted off its slab, with the search for lower states, in the DFT code, 2 runs (5 atoms): 105 to 161 s each on 8 vCPUs (AMD EPYC 9755)."]}